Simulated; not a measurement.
{"series": "Adsorption of H2S on the hydroxylated (100) faces of Si and Ge", "what_changes": "the share of Ge", "about": "These values are gathered from the members' own records, and the series may have further members that aren't given here. A pair of members is compared in the methods that have both. The methods disagree on it if two put it in opposite orders, each by more than any stated margin, and it's otherwise too close to tell if one is within that margin. Signs are counted likewise. A percentage is null where the mean size is within the margin. Agreement between methods doesn't show that they're right.", "quantities": [{"quantity": "adsorption energy, in eV", "methods_and_checks": ["Plane-wave PAW DFT, with one adsorbate in a periodic slab's cell. A learned potential proposed the poses, r²SCAN+rVV10 relaxed the best, and the other functionals took its lowest structure, which they relaxed again on metals and left as it was elsewhere, so another form may be lower in them. Each value is for the lowest structure found in which the adsorbate stays whole, counted from the clean slab and the free adsorbate, and is negative for binding. A member that reacted in every start, or in effect in its lowest structure, is missing. Reactions weren't searched for and no barrier was calculated, so a member with no remark on a lower product may be only metastable too. Members can also differ in their cell, as each one's coverage shows, and unlike surfaces in their slab's thickness and in how fully they're ended."], "members": [{"member": "Si(100)-(2×1), with one OH and one H on each dimer, and every OH on the same side of the row", "note": "0.8 per nm²; hydrogen-bonded; counted from a metastable form of the clean slab; its class is unchecked against measurements", "r²SCAN+rVV10": -0.42, "rev-vdW-DF2": -0.42, "RPBE-D3": -0.39, "HSE06-D3": -0.47, "ωB97M-V": -0.37}, {"member": "Si₀.₅Ge₀.₅(100), with OH on each dimer's Si and H on its Ge, on alternate sides of the row", "note": "0.8 per nm²; hydrogen-bonded; its class is unchecked against measurements", "r²SCAN+rVV10": -0.44, "rev-vdW-DF2": -0.43, "RPBE-D3": -0.41, "HSE06-D3": -0.49, "ωB97M-V": -0.4}, {"member": "Ge(100)-(2×1), with one OH and one H on each dimer, and every OH on the same side of the row", "note": "0.8 per nm²; hydrogen-bonded; its class is unchecked against measurements", "r²SCAN+rVV10": -0.46, "rev-vdW-DF2": -0.44, "RPBE-D3": -0.42, "HSE06-D3": -0.5, "ωB97M-V": -0.4}], "agreement": {"margin": 0.05, "all methods": {"on_each_member's_sign": {"agree": 3, "disagree": 0}, "on_each_pair's_order": {"agree": 0, "disagree": 0, "too_close_to_tell": 3}}, "rev-vdW-DF2 against r²SCAN+rVV10": {"on_each_member's_sign": {"agree": 3, "disagree": 0}, "on_each_pair's_order": {"agree": 0, "disagree": 0, "too_close_to_tell": 3}, "mean_difference": 0.01, "mean_absolute_difference_as_percent_of_the_mean_size": 2.3, "mean_absolute_difference_in_changes_between_members_as_percent_of_their_mean_size": null}, "RPBE-D3 against r²SCAN+rVV10": {"on_each_member's_sign": {"agree": 3, "disagree": 0}, "on_each_pair's_order": {"agree": 0, "disagree": 0, "too_close_to_tell": 3}, "mean_difference": 0.0333, "mean_absolute_difference_as_percent_of_the_mean_size": 7.6, "mean_absolute_difference_in_changes_between_members_as_percent_of_their_mean_size": null}, "HSE06-D3 against r²SCAN+rVV10": {"on_each_member's_sign": {"agree": 3, "disagree": 0}, "on_each_pair's_order": {"agree": 0, "disagree": 0, "too_close_to_tell": 3}, "mean_difference": -0.0467, "mean_absolute_difference_as_percent_of_the_mean_size": 10.6, "mean_absolute_difference_in_changes_between_members_as_percent_of_their_mean_size": null}, "ωB97M-V against r²SCAN+rVV10": {"on_each_member's_sign": {"agree": 3, "disagree": 0}, "on_each_pair's_order": {"agree": 0, "disagree": 0, "too_close_to_tell": 3}, "mean_difference": 0.05, "mean_absolute_difference_as_percent_of_the_mean_size": 11.4, "mean_absolute_difference_in_changes_between_members_as_percent_of_their_mean_size": null}}}]}